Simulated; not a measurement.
{"formula": "CsAs2Se4", "space_group": "P-1", "property": "band gap", "method": {"name": "HSE06, without phonons or spin–orbit coupling, but for the values that name the coupling", "program": "dft", "known_error": "In our tests on 150 semiconductors to which it gave 1 to 4 eV, HSE06 missed the measured gap by 0.3 eV on average, and was up to about 1 eV too narrow in ionic ones."}, "notes": ["HSE06's band edges were sought on its k-mesh, at points where the ground state's bands lie at or near their edges, and where its own levels pointed to a narrower gap. So a place that symmetry doesn't fix is usually taken from those bands, and is only rough.", "Coordinates of k are in the reciprocal axes of the conventional cell."], "values": {"band_gap_eV": 1.94, "gap_type": "indirect", "valence_top_at": "zone-boundary point k = (0, 0, 0.5)", "conduction_bottom_at": "near k = (0.33, −0.48, 0.36)", "least_direct_gap_eV": 2.14, "least_direct_gap_at": "near k = (−0.13, 0.52, 0.36)", "band_gap_with_spin_orbit_eV": 1.93}, "structure": {"cell": {"a": 6.628, "b": 6.544, "c": 9.739, "alpha": 88.89, "beta": 99.5, "gamma": 104.27}, "sites": [["Cs", "2i", 0.1666, 0.3277, 0.4334], ["As", "2i", 0.1843, 0.3552, 0.9515], ["As", "2i", 0.4011, 0.9002, 0.1728], ["Se", "2i", 0.0673, 0.8183, 0.2555], ["Se", "2i", 0.1581, 0.707, 0.9046], ["Se", "2i", 0.4154, 0.9103, 0.5918], ["Se", "2i", 0.479, 0.4178, 0.7894]], "relaxed_in": "r²SCAN+rVV10", "starting_structure": "a guess, made by putting other elements into another crystal's structure, and relaxing or resizing it with learned potentials"}, "ground_state": {"method": "r²SCAN+rVV10", "program": "dft", "energy_above_hull_meV_per_atom": 6, "band_gap_eV": 1.43, "magnetic_order": "none"}, "notes_on_the_results": {"notes": ["The gap with spin–orbit coupling is HSE06's, less the 0.01 eV that the coupling takes from the gap in r²SCAN on this structure."]}, "run_times": {"this_property": ["HSE06 single point with band energies (14 atoms, 40 k-points, bands at 10 k-points): 35 s on 32 vCPUs (Intel Xeon).", "r²SCAN single point (14 atoms, 24 k-points): 14 s on 4 vCPUs (Intel Xeon).", "r²SCAN single point (14 atoms, 120 k-points): 20 s on 16 vCPUs (Intel Xeon).", "r²SCAN single point with band energies, 3 runs (14 atoms, 24 k-points): from 8 s (bands at 30 k-points) to 42 s (bands at 115 k-points) on 16 vCPUs (Intel Xeon), summing to 77 s.", "r²SCAN+SOC single point with band energies (14 atoms, 24 k-points, with a search for the band edges over many further k-points): 46 s on 16 vCPUs (Intel Xeon).", "Together these used 58 vCPU-minutes.", "Of these, the runs added for a study of the band edges with spin–orbit coupling (methods run: r²SCAN, r²SCAN+SOC) used 39 vCPU-minutes.", "A calculation may also rest on runs that weren't added for it."]}}